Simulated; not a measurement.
{"material": "Fd-3m LaMg₂(110) on I-42d AgInS₂(101)", "family": "metals on semiconductors and insulators", "design": {"substrate": "AgInS2", "film": "LaMg2", "fit": 1}, "method": "One abrupt interface between two stoichiometric slabs in vacuum, at 0 K, with the film strained to the substrate. Indices are on the axes of each space group's standard setting. Each crystal was relaxed beforehand in r²SCAN+rVV10 in VASP. The learned potential PET-MAD ranked its faces and endings, and with D3 chose the arrangement, and but for magnetic metals and some other magnets set the film's thinning and inner displacements and each slab's far face, which DFT holds as they are. r²SCAN+rVV10 in our DFT code (PAW, 480 eV, dipole correction) relaxed up to 6 Å on each side of the interface, and the same atoms of each slab alone, for up to three pairs of endings. The values are those of the pair with the highest work of separation less the cost of its two cuts, which is the potential's less what the bare slabs gain in DFT. Band edges are those of the unstrained bulk crystals in HSE06, plus any spin–orbit shift from r²SCAN in VASP, lined up by the atoms' potentials in each slab's middle, and followed to the interface along any field there.", "check_against_measurements": {"summary": "The barriers were compared with published measurements on 249 pairs, whatever face was measured and with a pair's two barriers related by its measured gap, and were 0.45 eV off for electrons and 0.53 for holes (root mean square), with the largest misses on wide gaps. Their differences between two substrates under one metal beat predicting none, though for electrons only narrowly without the gaps of over 5 eV, but those between two metals on one substrate didn't: they were 0.44 eV off against 0.38, though 70% of those measured at 0.2 eV or more had the right sign. The works were compared with those of 62 pairs, mostly from liquid drops on ceramics or glass and then raised by 28% (the median by which the solid metals' calculated surface energies exceed their liquids' measured surface tensions), and were 0.76 J/m² too high on average, most of all on nitrides, SiC and diamond, and their differences were worse than predicting none (1.04 against 0.54 J/m²). The dipole is unchecked. Where two metals' barriers were calculated to differ by 0.65 eV or more, the measured difference was typically a third of that, so a ranking of metals is the calculation's, and may not hold in real contacts. The 25 electron barriers that were calculated at 0.6 eV or less, with 1.5 eV or more for holes, were 0.5 eV too low on average. About a fifth of the library was added after this comparison: most of its magnets, ordered alloys and semimetals, every crystal of over 24 atoms, and those with Pr, Nd or a noble gas. Eleven electron barriers with those metals, seven of them Cr's, were then 0.77 eV off, or 0.43 without Cr on BN, which was 2.2 eV too low. Three more were stopped unfinished.", "properties": {"electron barrier": {"bar": "missed, with an error in a change of substrate of 0.63 eV, against a bar of 0.40 and 1.31 for predicting no change", "least_change_taken_as_resolved": "0.65 eV"}, "hole barrier": {"bar": "missed, with an error in a change of substrate of 0.80 eV, against a bar of 0.40 and 1.71 for predicting no change", "least_change_taken_as_resolved": "0.8 eV"}}, "failed": {"a barrier's change between two metals on one substrate": "an error of 0.44 eV, against a bar of 0.40 and 0.38 for predicting no change", "work of separation": "an error in a change of 1.04 J/m², against a bar of 0.45 and 0.54 for predicting no change"}}, "known_limit": "Against measurements of liquid metals on crystals with a gap, this method's works of separation did worse than predicting no change. They are those of ideal, clean faces, and can be many times the measured ones, above all on diamond, SiC and nitrides. Our DFT code often warns that a k-mesh, which is shifted off Γ, lacks the crystal's symmetry. For 107 bulk crystals with that warning, the HSE06 gaps were within 0.1 eV of VASP's. Its effect on the slabs is untested.", "warnings": ["Nothing tests how far the two crystals would react in time, or whether this interface could be grown. Other faces, endings or oxygen contents can give very different values."], "caution": "Some of these results are doubtful; see the notes after them.", "substrate": {"formula": "AgInS2", "space_group": "I-42d", "lattice_lengths_A": [5.877, 5.877, 11.228], "face": "(101)", "cells_in_the_ending": 1, "outer_planes_before_relaxing": "S, In at 0.6 Å, S at 1.2 Å, In at 1.9 Å", "on_the_relaxed_bare_face": "each element's outermost atom lies at a depth of 0.0 Å for S, 1.2 Å for In and 3.0 Å for Ag", "hse06_gap_eV": 1.45, "r2scan_rvv10_gap_without_spin_orbit_coupling_eV": 0.78, "spin_orbit_coupling_included": true, "bare_ionisation_energy_eV": 6.42, "bare_electron_affinity_eV": 4.97}, "film": {"formula": "LaMg2", "space_group": "Fd-3m", "lattice_lengths_A": [8.759, 8.759, 8.759], "face": "(110)", "cells_in_the_ending": 1, "outer_planes_before_relaxing": "La₂Mg₂, Mg₂ at 1.5 Å", "on_the_relaxed_bare_face": "each element's outermost atom lies at a depth of 0.0 Å for Mg and 0.1 Å for La", "note": "The lattice lengths are the unstrained crystal's, and the bare levels the strained film's.", "bare_work_function_eV": 3.15}, "fit": "2 cells of LaMg₂(110) on 3 of AgInS₂(101), with [1-12] along [1-3-1], in 111.7 Å² and 168 atoms; the film is strained by +2.3% and +0.6% in the plane and −0.7% along its normal", "values": {"electron_barrier_eV": -0.12, "hole_barrier_eV": 1.57, "work_of_separation_J_per_m2": 2.29, "shortest_distance_across_A": 2.48, "interface_dipole_eV": -1.69}, "standard_errors": {"work_of_separation_J_per_m2": 0.08, "electron_barrier_eV": 0.28, "hole_barrier_eV": 0.28, "interface_dipole_eV": 0.22, "shortest_distance_across_A": 0.05}, "definitions": {"electron_barrier_eV": "The substrate's conduction edge less the Fermi level.", "hole_barrier_eV": "The Fermi level less the substrate's valence edge.", "work_of_separation_J_per_m2": "The energy to part the interface into two relaxed slabs, with the film still strained.", "shortest_distance_across_A": "The shortest distance between an atom of the substrate and one of the film.", "interface_dipole_eV": "How far joining raises the film's levels against the substrate's, from where a common vacuum level puts them.", "standard_errors": "Rough allowances for tied endings, a field in a slab, charge in r²SCAN's bands or a semimetal's gap on the k-mesh. They aren't statistical, and leave out the method's own error."}, "search": ["the learned potential PET-MAD, with D3's dispersion, relaxed 64 placings of 6 pairs of endings, and has a work of separation of 2.04 J/m² for this one", "AgInS₂ ends, before relaxing and in one cell of its face, in S, In at 0.6 Å, S at 1.2 Å, In at 1.9 Å", "LaMg₂ ends, before relaxing and in one cell of its face, in La₂Mg₂, Mg₂ at 1.5 Å"], "other_endings": ["in the same DFT with LaMg₂ ending in Mg₂, La₂Mg₂ at 1.5 Å, which ranks 0.15 J/m² behind: electron barrier 0.27 eV, hole barrier 1.18 eV, dipole −1.59 eV and work of separation 2.14 J/m², with a bare work function of 3.65 eV for LaMg₂ and Mg–S nearest across (its joined cell's furthest atom, of S, moved 1.98 Å; less sure, for charge in r²SCAN's own bands, a rearranged joined cell and the start of a reaction or of mixing)", "in the same DFT with LaMg₂ ending in Mg, La₂Mg₂ at 1.5 Å (the cut goes through a plane of Mg₂, and leaves it partly filled, with Mg), which ranks 0.17 J/m² behind: electron barrier 0.03 eV, hole barrier 1.42 eV, dipole −1.50 eV and work of separation 2.12 J/m², with a bare work function of 3.50 eV for LaMg₂ and Mg–S nearest across (its joined cell's furthest atom, of S, moved 2.51 Å; less sure, for charge in r²SCAN's own bands, a rearranged joined cell and the start of a reaction or of mixing)", "another pair of endings ties with the first, in this ranking or in the potential's alone, so its values could have come first"], "bonding": "shortest distance across 2.48 Å (Mg–S, the film's atom first); contacts within 1.17 times their covalent radii and 0.7 Å of both atoms' shortest: Mg–S 5.4 per nm² at 2.48–2.84 Å, La–S 11.6 per nm² at 2.79–3.10 Å, Mg–In 7.2 per nm² at 2.79–3.14 Å, La–In 5.4 per nm² at 3.28–3.44 Å, La–Ag 0.9 per nm² at 3.35 Å", "structure": {"cell_A": [[8.815, 6.336, 0.0], [-8.815, 6.336, 0.0], [0.0, 0.0, 50.4]], "symbols": "Ag S Ag S In S In S Ag S Ag S In S In S Ag S Ag S In S In S Ag S Ag S In S In S Ag S Ag S In S In S Ag S Ag S In S In S Ag S Ag S In S In S Ag S Ag S In S In S Ag S Ag S In S In S Ag S Ag S In S In S Ag S Ag S In S In S Ag S Ag S In S In S Ag S Ag S In S In S Ag S Ag S In S In S Ag S Ag S In S In S Mg Mg La La Mg Mg Mg Mg La La Mg Mg Mg Mg La La Mg Mg Mg Mg La La Mg Mg Mg Mg La La Mg Mg Mg Mg La La Mg Mg Mg Mg La La Mg Mg Mg Mg La La Mg Mg", "substrate_atoms": 120, "positions_from_the_learned_potential_A": [[0.11, 12.24, 7.39], [-1.08, 7.36, 6.77], [3.23, 8.7, 8.12], [-4.55, 4.72, 8.5], [-0.09, 6.77, 8.91], [1.35, 8.65, 9.71], [0.0, 10.63, 10.36], [-7.33, 6.17, 10.92], [2.94, 8.11, 11.64], [-4.35, 3.7, 12.29], [-5.88, 5.62, 12.94], [1.47, 7.57, 13.65], [-0.0, 9.47, 14.24], [1.41, 11.4, 14.89], [2.94, 6.98, 15.54], [-1.47, 8.88, 16.14], [-5.88, 4.5, 16.85], [1.53, 6.42, 17.5], [-0.0, 8.35, 18.15], [1.47, 10.3, 18.85], [-0.0, 12.2, 19.45], [-1.53, 7.78, 20.1], [2.94, 9.71, 20.75], [-4.41, 5.27, 21.35], [-0.0, 7.22, 22.05], [1.53, 9.15, 22.7], [-0.0, 11.07, 23.35], [-1.47, 6.69, 24.06], [2.94, 8.59, 24.66], [-4.47, 4.17, 25.31], [-5.88, 6.1, 25.96], [1.5, 7.98, 26.61], [-0.16, 9.8, 27.31], [-7.31, 5.38, 27.88], [2.99, 7.82, 28.66], [-1.56, 9.26, 29.35], [-5.79, 4.88, 29.75], [1.22, 7.12, 30.52], [-1.82, 8.4, 31.81], [2.63, 10.52, 32.24], [3.04, 5.9, 7.39], [-6.96, 7.36, 6.77], [-2.65, 8.7, 8.12], [-1.61, 11.06, 8.5], [-5.96, 6.77, 8.91], [-4.52, 8.65, 9.71], [2.94, 4.29, 10.36], [4.43, 6.17, 10.92], [-2.94, 8.11, 11.64], [-1.41, 10.03, 12.29], [5.88, 5.62, 12.94], [-4.41, 7.57, 13.65], [2.94, 3.13, 14.24], [4.35, 5.06, 14.89], [-2.94, 6.98, 15.54], [1.47, 2.54, 16.14], [5.88, 4.5, 16.85], [-4.35, 6.42, 17.5], [-5.88, 8.35, 18.15], [4.41, 3.96, 18.85], [2.94, 5.86, 19.45], [1.41, 1.45, 20.1], [-2.94, 9.71, 20.75], [-1.47, 11.61, 21.35], [-5.88, 7.22, 22.05], [-4.35, 9.15, 22.7], [2.94, 4.74, 23.35], [-7.35, 6.69, 24.06], [-2.94, 8.59, 24.66], [-1.53, 10.51, 25.31], [5.88, 6.1, 25.96], [-4.33, 7.91, 26.6], [3.34, 3.79, 26.87], [4.44, 5.75, 27.95], [-2.93, 7.24, 28.64], [1.68, 3.08, 28.76], [5.84, 4.87, 29.78], [-4.51, 6.91, 30.63], [1.54, 1.69, 30.82], [4.1, 4.84, 31.69], [-2.83, 5.9, 7.39], [4.8, 7.36, 6.77], [0.29, 2.36, 8.12], [1.33, 4.72, 8.5], [5.79, 6.77, 8.91], [-1.59, 2.31, 9.71], [-2.94, 4.29, 10.36], [-1.45, 6.17, 10.92], [-0.0, 1.77, 11.64], [1.53, 3.7, 12.29], [-0.0, 5.62, 12.94], [-1.47, 1.24, 13.65], [-2.94, 3.13, 14.24], [-1.53, 5.06, 14.89], [-0.0, 0.65, 15.54], [4.41, 8.88, 16.14], [-0.0, 4.5, 16.85], [7.41, 6.42, 17.5], [5.88, 8.35, 18.15], [-1.47, 3.96, 18.85], [-2.94, 5.86, 19.45], [4.35, 7.78, 20.1], [-0.0, 3.37, 20.75], [1.47, 5.27, 21.35], [5.88, 7.22, 22.05], [-1.41, 2.81, 22.7], [-2.94, 4.74, 23.35], [4.41, 6.69, 24.06], [-0.0, 2.25, 24.66], [1.41, 4.17, 25.31], [-0.0, 6.1, 25.96], [-1.49, 1.67, 26.59], [-3.24, 3.43, 27.41], [-1.43, 5.4, 27.84], [0.03, 1.07, 28.49], [-4.1, 3.03, 29.78], [0.41, 5.05, 29.42], [7.77, 6.34, 30.7], [-2.15, 1.89, 32.01], [-0.79, 4.25, 31.48], [-1.65, 8.21, 43.62], [2.41, 5.05, 43.63], [1.49, 8.22, 42.13], [-0.74, 5.05, 42.14], [-4.03, 3.46, 42.2], [-4.03, 6.63, 42.2], [2.57, 5.05, 40.65], [-1.81, 8.22, 40.65], [-2.9, 5.05, 39.17], [-5.16, 8.22, 39.18], [0.38, 6.63, 39.13], [0.38, 3.46, 39.13], [-1.84, 8.2, 37.62], [2.6, 5.06, 37.64], [1.51, 8.12, 36.08], [-0.76, 5.1, 36.17], [-4.03, 3.49, 36.05], [-4.04, 6.62, 36.01], [2.59, 5.13, 34.61], [-1.8, 8.12, 34.59], [-3.28, 5.04, 32.49], [-4.99, 8.55, 32.99], [0.24, 6.49, 32.89], [0.51, 3.39, 33.38], [-1.65, 1.88, 43.62], [-6.41, 5.05, 43.63], [1.49, 1.88, 42.13], [-0.74, 11.38, 42.14], [4.78, 3.46, 42.2], [4.79, 6.63, 42.2], [-6.24, 5.05, 40.65], [-1.81, 1.88, 40.65], [5.92, 5.05, 39.17], [3.66, 8.22, 39.18], [0.38, 0.3, 39.13], [0.38, 9.8, 39.13], [-1.87, 1.91, 37.68], [-6.21, 5.01, 37.63], [1.55, 1.9, 36.2], [-0.74, 11.36, 36.07], [4.81, 3.48, 36.14], [4.78, 6.67, 36.1], [-6.26, 5.12, 34.64], [-1.73, 1.94, 34.8], [6.3, 5.12, 33.43], [3.42, 7.76, 32.1], [0.44, 0.35, 33.23], [0.45, 9.78, 33.24]], "relaxed_positions_A": [[0.11, 12.24, 7.39], [-1.08, 7.36, 6.77], [3.23, 8.7, 8.12], [-4.55, 4.72, 8.5], [-0.09, 6.77, 8.91], [1.35, 8.65, 9.71], [0.0, 10.63, 10.36], [-7.33, 6.17, 10.92], [2.94, 8.11, 11.64], [-4.35, 3.7, 12.29], [-5.88, 5.62, 12.94], [1.47, 7.57, 13.65], [0.0, 9.47, 14.24], [1.41, 11.4, 14.89], [2.94, 6.98, 15.54], [-1.47, 8.88, 16.14], [-5.88, 4.5, 16.85], [1.53, 6.42, 17.5], [0.0, 8.35, 18.15], [1.47, 10.3, 18.85], [0.0, 12.2, 19.45], [-1.53, 7.78, 20.1], [2.94, 9.71, 20.75], [-4.41, 5.27, 21.35], [0.0, 7.22, 22.05], [1.53, 9.15, 22.7], [0.0, 11.07, 23.35], [-1.47, 6.69, 24.06], [2.94, 8.59, 24.66], [-4.47, 4.17, 25.31], [-5.88, 6.1, 25.96], [1.4, 8.06, 26.53], [-0.14, 9.98, 27.43], [-7.26, 5.44, 27.92], [3.02, 8.04, 28.44], [-1.72, 9.13, 29.21], [-6.65, 4.6, 30.28], [1.19, 7.05, 30.32], [-1.65, 8.48, 31.73], [3.37, 9.63, 33.71], [3.04, 5.9, 7.39], [-6.96, 7.36, 6.77], [-2.65, 8.7, 8.12], [-1.61, 11.06, 8.5], [-5.96, 6.77, 8.91], [-4.52, 8.65, 9.71], [2.94, 4.29, 10.36], [4.43, 6.17, 10.92], [-2.94, 8.11, 11.64], [-1.41, 10.03, 12.29], [5.88, 5.62, 12.94], [-4.41, 7.57, 13.65], [2.94, 3.13, 14.24], [4.35, 5.06, 14.89], [-2.94, 6.98, 15.54], [1.47, 2.54, 16.14], [5.88, 4.5, 16.85], [-4.35, 6.42, 17.5], [-5.88, 8.35, 18.15], [4.41, 3.96, 18.85], [2.94, 5.86, 19.45], [1.41, 1.45, 20.1], [-2.94, 9.71, 20.75], [-1.47, 11.61, 21.35], [-5.88, 7.22, 22.05], [-4.35, 9.15, 22.7], [2.94, 4.74, 23.35], [-7.35, 6.69, 24.06], [-2.94, 8.59, 24.66], [-1.53, 10.51, 25.31], [5.88, 6.1, 25.96], [-4.31, 7.89, 26.59], [3.31, 3.69, 26.93], [4.31, 5.79, 27.85], [-3.17, 7.05, 28.83], [1.56, 2.99, 28.72], [5.73, 4.77, 29.59], [-4.86, 6.74, 30.65], [1.58, 1.73, 30.85], [4.11, 4.74, 31.59], [-2.83, 5.9, 7.39], [4.8, 7.36, 6.77], [0.29, 2.36, 8.12], [1.33, 4.72, 8.5], [5.79, 6.77, 8.91], [-1.59, 2.31, 9.71], [-2.94, 4.29, 10.36], [-1.45, 6.17, 10.92], [0.0, 1.77, 11.64], [1.53, 3.7, 12.29], [0.0, 5.62, 12.94], [-1.47, 1.24, 13.65], [-2.94, 3.13, 14.24], [-1.53, 5.06, 14.89], [0.0, 0.65, 15.54], [4.41, 8.88, 16.14], [0.0, 4.5, 16.85], [7.41, 6.42, 17.5], [5.88, 8.35, 18.15], [-1.47, 3.96, 18.85], [-2.94, 5.86, 19.45], [4.35, 7.78, 20.1], [0.0, 3.37, 20.75], [1.47, 5.27, 21.35], [5.88, 7.22, 22.05], [-1.41, 2.81, 22.7], [-2.94, 4.74, 23.35], [4.41, 6.69, 24.06], [0.0, 2.25, 24.66], [1.41, 4.17, 25.31], [0.0, 6.1, 25.96], [-1.55, 1.71, 26.55], [-3.34, 3.44, 27.52], [-1.52, 5.4, 27.79], [-0.11, 0.99, 28.51], [-4.31, 3.2, 29.87], [0.3, 4.96, 29.36], [7.46, 6.3, 30.53], [-1.94, 1.89, 32.16], [-0.79, 4.3, 31.54], [-1.43, 8.28, 43.68], [2.63, 5.12, 43.69], [1.71, 8.29, 42.19], [-0.51, 5.12, 42.19], [-3.81, 3.53, 42.26], [-3.81, 6.7, 42.26], [2.8, 5.12, 40.71], [-1.59, 8.29, 40.71], [-2.67, 5.12, 39.23], [-4.93, 8.29, 39.24], [0.6, 6.7, 39.19], [0.6, 3.53, 39.19], [-1.58, 8.26, 37.63], [2.82, 5.17, 37.65], [1.8, 8.29, 35.78], [-0.55, 5.16, 36.12], [-3.81, 3.57, 36.02], [-3.77, 6.7, 36.06], [2.8, 5.17, 34.56], [-1.55, 8.27, 34.57], [-3.44, 4.91, 32.25], [-4.8, 8.48, 33.03], [0.3, 6.48, 32.72], [0.7, 3.39, 33.31], [-1.43, 1.95, 43.68], [-6.18, 5.12, 43.69], [1.71, 1.95, 42.19], [-0.51, 11.45, 42.19], [5.01, 3.53, 42.26], [5.01, 6.7, 42.26], [-6.02, 5.12, 40.71], [-1.59, 1.95, 40.71], [6.14, 5.12, 39.23], [3.88, 8.29, 39.24], [0.6, 0.37, 39.19], [0.6, 9.87, 39.19], [-1.66, 1.96, 37.74], [-6.0, 5.1, 37.67], [1.8, 2.06, 36.27], [-0.5, 11.38, 36.25], [5.03, 3.56, 36.12], [5.01, 6.68, 36.12], [-6.11, 5.45, 34.73], [-1.42, 1.89, 34.91], [6.41, 5.16, 33.21], [3.54, 7.6, 31.72], [0.62, 0.46, 33.28], [0.83, 10.04, 32.83]], "largest_force_eV_per_A": 0.061}, "notes_on_the_results": {"warnings": ["The Fermi level has reached r²SCAN's own conduction band, whose carriers hold it back, so the barriers are less sure. The edges are read just behind the relaxed atoms.", "A negative barrier's size isn't reliable, since the edges were corrected after the charge had settled, and the k-mesh misses the band's extremum. It means that there is little or no barrier, and that the other is about the gap.", "The joined cell has rearranged, moving an atom of S in AgInS₂ by 2.9 Å and an atom of La in LaMg₂ by 1.6 Å, and another search could end elsewhere.", "The crystals have begun to react or mix, and the values include that. These atoms have lost at least half of their shortest bonds to their own crystal, and are bonded to the other: 1 In of AgInS₂ (from S to Mg), 1 S of AgInS₂ (from In to Mg) and 1 S of AgInS₂ (from In to La)."]}, "run_times": ["structure search with the learned potential PET-MAD and D3 (168 atoms): 596 s on 16 vCPUs (AMD EPYC).", "r²SCAN+rVV10 potentials and edges of a bulk crystal in our DFT code (8 atoms): 7 s on 16 vCPUs (AMD EPYC).", "HSE06 band edges of a bulk crystal in our DFT code (8 atoms): 20 s on 16 vCPUs (AMD EPYC).", "r²SCAN+rVV10 relaxation of a slab in our DFT code, 7 runs (48 to 168 atoms): 89 to 872 s each on 16 vCPUs (AMD EPYC).", "r²SCAN+rVV10 single point of a slab in our DFT code, 3 runs (168 atoms): 208 to 314 s each on 60 vCPUs (Intel Xeon).", "r²SCAN+rVV10 single point of a slab in our DFT code, 4 runs (48 to 120 atoms): 56 to 357 s each on 16 vCPUs (AMD EPYC, Intel Xeon)."]}